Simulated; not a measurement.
{"material": "F-43m CdS(110) on F-43m GaAs(110)", "family": "junctions of semiconductors and insulators", "design": {"substrate": "GaAs", "film": "CdS F-43m", "fit": 1}, "method": "One abrupt interface between two stoichiometric slabs in vacuum, at 0 K, with the film strained to the substrate. Indices are on the axes of each space group's standard setting. Each crystal was relaxed beforehand in r²SCAN+rVV10 in VASP. The learned potential PET-MAD ranked its faces and endings, and with D3 chose the arrangement, and but for magnetic metals and some other magnets set the film's thinning and inner displacements and each slab's far face, which DFT holds as they are. r²SCAN+rVV10 in our DFT code (PAW, 480 eV, dipole correction) relaxed up to 6 Å on each side of the interface, and the same atoms of each slab alone, for up to three pairs of endings. The values are those of the pair with the highest work of separation less the cost of its two cuts, which is the potential's less what the bare slabs gain in DFT. Band edges are those of the unstrained bulk crystals in HSE06, plus any spin–orbit shift from r²SCAN in VASP, lined up by the atoms' potentials in each slab's middle, and followed to the interface along any field there.", "check_against_measurements": {"summary": "The valence offsets were compared with published measurements on 103 pairs, whatever face was measured, and the conduction offsets on 40, many of them derived from measured gaps. They were 0.91 and 0.93 eV off (root mean square). Half of the valence offsets were within 0.38 eV, but 19 missed by over 1 eV, and the worst by 3.9 eV. Sorted afterwards, those with a face that is said to be made neutral by a partly filled plane, or with a warning of a field, did no better than predicting no change, and those with a gap of over 6 eV were about 1.2 eV off. The work and the dipole are unchecked. About a fifth of the library was added after this comparison: most of its magnets, ordered alloys and semimetals, every crystal of over 24 atoms, and those with Pr, Nd or a noble gas.", "properties": {"valence offset": {"bar": "missed, with a mean error in a change of 0.92 eV, against a bar of 0.35 and 1.76 for predicting no change", "least_change_taken_as_resolved": "0.95 eV"}, "conduction offset": {"bar": "missed, with a mean error in a change of 0.70 eV, against a bar of 0.35 and 1.42 for predicting no change", "least_change_taken_as_resolved": "0.95 eV"}}}, "known_limit": "Our DFT code often warns that a k-mesh, which is shifted off Γ, lacks the crystal's symmetry. For 107 bulk crystals with that warning, the HSE06 gaps were within 0.1 eV of VASP's. Its effect on the slabs is untested.", "warnings": ["Nothing tests how far the two crystals would react in time, or whether this interface could be grown. Other faces, endings or oxygen contents can give very different values."], "substrate": {"formula": "GaAs", "space_group": "F-43m", "lattice_lengths_A": [5.65, 5.65, 5.65], "face": "(110)", "cells_in_the_ending": 1, "outer_planes_before_relaxing": "GaAs, GaAs at 2.0 Å", "on_the_relaxed_bare_face": "each element's outermost atom lies at a depth of 0.0 Å for As and 0.7 Å for Ga", "hse06_gap_eV": 1.31, "r2scan_rvv10_gap_without_spin_orbit_coupling_eV": 1.02, "spin_orbit_coupling_included": true, "bare_ionisation_energy_eV": 5.17, "bare_electron_affinity_eV": 3.87}, "film": {"formula": "CdS", "space_group": "F-43m", "lattice_lengths_A": [5.862, 5.862, 5.862], "face": "(110)", "cells_in_the_ending": 1, "outer_planes_before_relaxing": "CdS, CdS at 2.1 Å", "on_the_relaxed_bare_face": "each element's outermost atom lies at a depth of 0.0 Å for S and 0.7 Å for Cd", "note": "The lattice lengths are the unstrained crystal's, and the bare levels the strained film's.", "hse06_gap_eV": 2.11, "r2scan_rvv10_gap_without_spin_orbit_coupling_eV": 1.5, "spin_orbit_coupling_included": true, "bare_ionisation_energy_eV": 6.66, "bare_electron_affinity_eV": 4.55}, "fit": "1 cell of CdS(110) on 1 of GaAs(110), with [1-10] along [1-10], in 22.6 Å² and 46 atoms; the film is strained by −3.6% and −3.6% in the plane and +4.1% along its normal", "values": {"valence_offset_eV": -1.43, "conduction_offset_eV": -0.62, "work_of_separation_J_per_m2": 1.43, "shortest_distance_across_A": 2.34, "interface_dipole_eV": 0.06, "alignment": "staggered (type II), with the lower conduction edge in CdS and the higher valence edge in GaAs"}, "standard_errors": {}, "definitions": {"valence_offset_eV": "The film's valence edge less the substrate's.", "conduction_offset_eV": "The film's conduction edge less the substrate's.", "work_of_separation_J_per_m2": "The energy to part the interface into two relaxed slabs, with the film still strained.", "shortest_distance_across_A": "The shortest distance between an atom of the substrate and one of the film.", "interface_dipole_eV": "How far joining raises the film's levels against the substrate's, from where a common vacuum level puts them."}, "search": ["the learned potential PET-MAD, with D3's dispersion, relaxed 32 placings, and has a work of separation of 1.37 J/m² for this one", "GaAs ends, before relaxing and in one cell of its face, in GaAs, GaAs at 2.0 Å", "CdS ends, before relaxing and in one cell of its face, in CdS, CdS at 2.1 Å"], "other_endings": [], "bonding": "shortest distance across 2.34 Å (S–Ga, the film's atom first); contacts within 1.17 times their covalent radii and 0.7 Å of both atoms' shortest: S–Ga 4.4 per nm² at 2.34 Å, Cd–As 4.4 per nm² at 2.57 Å", "structure": {"cell_A": [[3.995, 0.0, 0.0], [0.0, 5.65, 0.0], [0.0, 0.0, 60.48]], "symbols": "Ga As Ga As Ga As Ga As Ga As Ga As Ga As Ga As Ga As Ga As Ga As Ga As Cd S Cd S Cd S Cd S Cd S Cd S Cd S Cd S Cd S Cd S Cd S", "substrate_atoms": 24, "positions_from_the_learned_potential_A": [[1.99, 2.42, 7.93], [3.99, 1.23, 7.26], [3.99, 0.01, 9.41], [1.99, 4.25, 9.51], [2.0, 2.81, 11.51], [3.99, 1.39, 11.48], [0.0, 0.0, 13.49], [2.0, 4.24, 13.49], [2.0, 2.82, 15.49], [0.0, 1.41, 15.49], [0.0, 0.0, 17.49], [2.0, 4.24, 17.49], [2.0, 2.82, 19.49], [0.0, 1.41, 19.49], [0.0, 0.0, 21.48], [2.0, 4.24, 21.48], [2.0, 2.82, 23.48], [0.0, 1.41, 23.48], [0.0, 0.01, 25.49], [2.0, 4.24, 25.46], [2.0, 2.83, 27.45], [0.0, 1.42, 27.49], [0.0, 5.57, 29.43], [2.0, 4.2, 29.44], [2.0, 2.09, 52.54], [0.0, 0.86, 53.22], [0.0, 5.35, 51.0], [2.0, 3.83, 50.8], [2.0, 2.48, 48.68], [0.0, 0.96, 48.76], [0.0, 5.35, 46.58], [2.0, 3.83, 46.58], [2.0, 2.52, 44.42], [0.0, 1.0, 44.42], [0.0, 5.35, 42.27], [2.0, 3.83, 42.26], [2.0, 2.52, 40.11], [0.0, 1.0, 40.11], [0.0, 5.35, 37.95], [2.0, 3.83, 37.95], [2.0, 2.5, 35.83], [0.0, 0.98, 35.78], [0.0, 5.32, 33.65], [2.0, 3.81, 33.68], [2.0, 2.62, 31.46], [0.0, 1.04, 31.48]], "relaxed_positions_A": [[1.99, 2.42, 7.93], [3.99, 1.23, 7.26], [3.99, 0.01, 9.41], [1.99, 4.25, 9.51], [2.0, 2.81, 11.51], [3.99, 1.39, 11.48], [0.0, 0.0, 13.49], [2.0, 4.24, 13.49], [2.0, 2.82, 15.49], [0.0, 1.41, 15.49], [0.0, 0.0, 17.49], [2.0, 4.24, 17.49], [2.0, 2.82, 19.49], [0.0, 1.41, 19.49], [0.0, 0.0, 21.48], [2.0, 4.24, 21.48], [2.0, 2.82, 23.48], [0.0, 1.41, 23.48], [0.0, 0.0, 25.49], [2.0, 4.24, 25.46], [2.0, 2.83, 27.45], [0.0, 1.42, 27.49], [0.0, 5.58, 29.43], [2.0, 4.21, 29.44], [2.0, 2.09, 52.54], [0.0, 0.86, 53.23], [0.0, 5.35, 51.01], [2.0, 3.83, 50.81], [2.0, 2.47, 48.69], [0.0, 0.95, 48.77], [0.0, 5.34, 46.59], [2.0, 3.82, 46.59], [2.0, 2.52, 44.43], [0.0, 1.0, 44.43], [0.0, 5.34, 42.27], [2.0, 3.82, 42.27], [2.0, 2.52, 40.12], [0.0, 1.0, 40.12], [0.0, 5.34, 37.96], [2.0, 3.82, 37.96], [2.0, 2.5, 35.83], [0.0, 0.98, 35.8], [0.0, 5.33, 33.63], [2.0, 3.82, 33.69], [2.0, 2.62, 31.46], [0.0, 1.05, 31.49]], "largest_force_eV_per_A": 0.018}, "run_times": ["structure search with the learned potential PET-MAD and D3 (46 atoms): 102 s on 16 vCPUs (AMD EPYC).", "r²SCAN+rVV10 potentials and edges of a bulk crystal in our DFT code, 2 runs (2 atoms): 9 to 13 s each on 16 vCPUs (Intel Xeon).", "HSE06 band edges of a bulk crystal in our DFT code, 2 runs (2 atoms): 7 to 11 s each on 16 vCPUs (Intel Xeon).", "r²SCAN+rVV10 relaxation of a slab in our DFT code, 3 runs (22 to 46 atoms): 16 to 149 s each on 16 vCPUs (AMD EPYC, Intel Xeon).", "r²SCAN+rVV10 single point of a slab in our DFT code, 3 runs (22 to 46 atoms): 14 to 181 s each on 16 vCPUs (AMD EPYC, Intel Xeon)."]}